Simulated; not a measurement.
{"title": "W dissolved in Ta₅N₆", "series": ["Guests in Ta₅N₆, between the sites", "Guests in Ta₅N₆, on the Ta site", "W in conducting nitrides, between the sites", "W in conducting nitrides, on a metal's site"], "method": "Plane-wave PAW DFT in our DFT code, in a neutral periodic cell of the ideal crystal, of fixed size, at 0 K, with no zero-point energy or spin–orbit coupling. The learned potentials PET-MAD-S 1.6 and PET-OMat-S 1.0 proposed starting structures, and give none of the values. r²SCAN relaxed them with quicker settings: a 2×2×1 k-mesh, a smearing of 0.2 eV, coarser grids, larger cores for a host's late metals, and plane waves that fade out around 390 eV. r²SCAN's energies are single points at those structures, on a 7×7×3 mesh (interpolated from a coarser one) with that cutoff at 510 eV and a search for lower electronic and magnetic states, and are extrapolated from a smearing of 0.1 eV to none. PBEsol, RPBE and optB86b-vdW gave single points on the coarse mesh, with spin only where r²SCAN has moments and with those structures stretched to each one's own lattice, and take r²SCAN's correction for the mesh. Tantalum has 13 valence electrons.", "definitions": "A solution energy is that of putting one guest atom in the crystal, and is positive where that costs energy. The guest comes from body-centred cubic W. A removed host atom joins its own pure element (body-centred cubic Ta; N₂ gas), so energies for different sites aren't for one equilibrium. A relaxation volume is by how much the defect would swell the crystal at a fixed shape (which the bulk modulus also assumes), from the cell's pressure. The strain energy is roughly what that swelling would take off the solution energy, and hasn't been taken off.", "known_errors": "These solution energies haven't been checked against measurements. In tests, a final mesh 1.6 times as dense moved 9 solution energies by 0.03 eV on average (0.9% of their size, and 0.06 eV at most). Cells of twice the size moved 15 solution energies by 0.05 eV on average (1.4% of their size, and 0.19 eV at most). VASP in our DFT code's place moved 9 solution energies by 0.01 eV on average (0.3% of their size, and 0.03 eV at most).", "host": {"name": "Ta₅N₆", "structure": "Nb₅N₆ type, with ordered metal vacancies", "space_group": "P6_3/mcm (193)", "r²SCAN lattice constants, Å": [5.186, 5.186, 10.42], "r²SCAN bulk modulus, GPa": 306, "supercell": "176 sites, at least 10.37 Å from their images", "formation energy, eV per atom": {"r²SCAN": -1.3, "PBEsol": -1.31, "RPBE": -0.93, "optB86b-vdW": -1.3}, "r²SCAN mean Bader charges, e": {"Ta": 2.05, "N": -1.71}}, "sites": {"on the Ta site": {"solution energy, eV": {"against pure Ta": {"r²SCAN": 1.99, "PBEsol": 2.16, "RPBE": 1.99, "optB86b-vdW": 2.07}}, "agreement": "r²SCAN, PBEsol, RPBE and optB86b-vdW put it from 1.99 to 2.16 eV, a spread of 9% of r²SCAN's value.", "in r²SCAN": {"guest's nearest atoms' distances, Å": {"N": [2.18, 2.18, 2.18, 2.18, 2.18, 2.18], "Ta": [2.77, 2.77, 2.79]}, "guest's Bader charge, e": 1.58, "guest's Bader volume, Å³": 12.1, "guest's moment, μB": 0.0, "relaxation volume, Å³": 0.3, "those distances in the perfect crystal, Å": {"N": [2.13, 2.13, 2.13, 2.13, 2.13, 2.13]}, "guest's distance from the site, Å": 0.01, "largest move of a host atom, Å": 0.22, "strain energy of the fixed cell, eV": 0.0, "atoms around the guest (x y z from it, Å)": "N 0.85 -1.49 -1.35; N 1.71 0.00 1.35; N -0.87 1.48 1.35; N -1.72 0.01 -1.35; N -0.86 -1.48 1.35; N 0.86 1.49 -1.35; Ta 2.40 1.39 0.00; Ta 0.00 -2.77 0.00; Ta -2.41 1.39 0.00; Ta -0.91 -1.50 -2.64; Ta 0.84 1.54 2.64; Ta 1.75 -0.03 -2.64; Ta 0.90 -1.50 2.64; Ta -1.76 -0.03 2.64; Ta -0.85 1.54 -2.64", "each Wyckoff site's energy over the lowest, with the quicker settings, eV": [["4d", 0.0], ["6g", 0.07]]}}, "added, as an interstitial": {"solution energy, eV": {"r²SCAN": 3.55, "PBEsol": 3.23, "RPBE": 3.73, "optB86b-vdW": 3.24}, "agreement": "r²SCAN, PBEsol, RPBE and optB86b-vdW put it from 3.23 to 3.73 eV, a spread of 14% of r²SCAN's value.", "in r²SCAN": {"form": "The guest lies off the sites, 2.0 Å from the nearest.", "guest's nearest atoms' distances, Å": {"N": [2.12, 2.13, 2.17, 2.2, 2.27, 2.27], "Ta": [2.66]}, "guest's Bader charge, e": 1.4, "guest's Bader volume, Å³": 11.9, "guest's moment, μB": 0.0, "relaxation volume, Å³": 7.9, "atoms around the guest (x y z from it, Å)": "N 0.63 1.41 -1.45; N 1.55 -0.08 1.45; N 0.61 -1.62 -1.32; N -1.10 1.40 1.29; N -1.92 -0.09 -1.21; N -1.08 -1.58 1.24; Ta 2.25 1.42 0.01; Ta 2.33 -1.51 -0.01; Ta -0.15 2.84 0.02; Ta 1.45 -0.10 -2.73; Ta 0.63 1.39 2.74; Ta 0.63 -1.56 2.71; Ta -0.24 -3.20 0.04; Ta -1.11 1.37 -2.70; Ta -1.10 -1.57 -2.66; Ta -1.92 -0.09 2.66; Ta -2.98 1.50 -0.02; Ta -2.98 -1.66 0.00; N 3.13 -0.10 -1.34", "strain energy of the fixed cell, eV": 0.03}}}, "notes_on_the_results": {"doubts": ["In r²SCAN this ideal crystal would gain by forming vacancies at any chemical potentials, so a real one probably differs from it, and nothing is given for an equilibrium."]}, "run_times": ["r²SCAN relaxation of the perfect supercell, in our DFT code (176 atoms): 78 s on 16 vCPUs (AMD EPYC).", "r²SCAN single points at the full cutoff, on the fine mesh with a search for lower electronic states, and on the coarse mesh, in our DFT code, 2 runs (176 atoms): 692 to 936 s each on 32 vCPUs (AMD EPYC, Intel Xeon).", "single points in PBEsol, RPBE, optB86b-vdW, in our DFT code, 2 runs (176 atoms): 136 to 295 s each on 8 vCPUs (AMD EPYC).", "relaxations of a reference crystal or molecule in each functional, in our DFT code, 8 runs (1 to 22 atoms): 5 to 45 s each on 8 vCPUs (AMD EPYC).", "a search for single sites' forms with the learned potential PET-MAD-S 1.6, which only proposes structures (176 atoms): 518 s on 4 vCPUs (AMD EPYC).", "r²SCAN relaxations of one site, in our DFT code (176 atoms): 623 s on 8 vCPUs (AMD EPYC).", "a search for forms and paths with the learned potential PET-MAD-S 1.6, which only proposes structures (177 atoms): 10,815 s on 8 vCPUs (AMD EPYC).", "a stretch of the search for the lowest path, which is many r²SCAN relaxations and elastic bands, in our DFT code, 21 runs (177 atoms): 3 to 5,985 s each on 16 vCPUs (AMD EPYC, AMD EPYC 9755, Intel Xeon).", "a search for forms and paths with the learned potential PET-OMat-S 1.0, which only proposes structures (177 atoms): 5,215 s on 8 vCPUs (AMD EPYC).", "a stretch of the search for the lowest path, which is many r²SCAN relaxations and elastic bands, in our DFT code (177 atoms): 500 s on one H100.", "r²SCAN single points at the full cutoff, on the fine mesh with a search for lower electronic states, and on the coarse mesh, in our DFT code, 6 runs (177 atoms): 35 to 74 s each on one H100.", "single points in PBEsol, RPBE, optB86b-vdW, in our DFT code (177 atoms): 72 s on one H100.", "single points in HSE06, in our DFT code (177 atoms): 136 s on one H100."]}